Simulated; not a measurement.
{"formula": "YNiGa3", "space_group": "I-4m2", "property": "Bader charges", "method": {"name": "r²SCAN, with Bader's analysis of the density", "program": "our DFT code", "known_error": "In our tests on over 100 crystals, our DFT code's and VASP's mean charges of an element differed by 0.01 e in the median, and by about 0.3 e at most, in perchlorates, where our DFT code's match a calculation with all the electrons."}, "notes": ["Sites are numbered by element in the order of the structure's list, and are given only where an element's atoms differ by 0.05 e or more.", "A Bader charge is not an oxidation state: in a salt it's usually smaller, and in an alloy it also counts how the atoms share the space.", "Our own script averages the atoms' charges, and gives any maximum of the density on a bond between two like atoms of a non-metal or metalloid to those atoms.", "Electrons between the atoms, as in an electride, count as an atom's unless the density has a maximum there."], "caution": "The crystal's structure or ground state is in some doubt; see the notes after the results.", "values": {"mean_charges_e": {"Y": 1.66, "Ni": -0.49, "Ga": -0.39}, "charges_of_unlike_sites_e": {"Ga1": -0.11, "Ga2": -0.53}, "mean_basin_volumes_Å3": {"Y": 16.0, "Ni": 15.9, "Ga": 17.8}}, "structure": {"cell": {"a": 4.02, "c": 10.553}, "sites": [["Y", "2a", 0, 0, 0], ["Ni", "2c", 0, 0.5, 0.25], ["Ga", "2d", 0, 0.5, 0.75], ["Ga", "4e", 0, 0, 0.3839]], "relaxed_in": "r²SCAN", "starting_structure": "a guess, made by putting other elements into a known structure and scaling its cell"}, "ground_state": {"method": "r²SCAN", "program": "our DFT code", "energy_above_hull_meV_per_atom": 68, "magnetic_order": "none"}, "notes_on_the_results": {"notes": ["The remaining notes are on the crystal's structure and ground state.", "Another structure of this formula, one built by analogy with a form of YNiAl₃, in space group Pnma, lies 53 meV per atom below the crystal."]}, "run_times": {"this_property": ["Our DFT code, r²SCAN single point with Bader charges (5 atoms, 972 k-points): 16 s on 4 vCPUs (Intel Xeon)."]}}